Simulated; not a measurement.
{"material": "amorphous Ge₂₁Si₉Se₄₅.₅Te₂₄.₅", "family": "chalcogenide glasses", "design": {"Ge": 21, "As": 0, "Sb": 0, "Si": 9, "Ga": 0, "chalcogens": {"Se": 65, "Te": 35}}, "nominal_atomic_percent": {"Ge": 21, "Si": 9, "Se": 45.5, "Te": 24.5}, "method": "One small cell of this glass, which a learned potential quenched from the melt. r²SCAN-D3 in the DFT code relaxed the atoms without spin, in a cell whose volume the potential had set, and HSE06 was run on the result. A gap lies between a cell's highest filled and lowest empty levels at Γ. The gap without tail states leaves about four orbitals per hundred atoms out of each band. The formation energy is from the elements' crystals, with no correction. The quench is many orders of magnitude faster than any real melt's, and the glass has no hydrogen or pores, so a deposited film may be denser or lighter. This composition may crystallise or unmix when it is really melted. In tests r²SCAN-D3 lowered the potential's resting cells by 20 to 75 meV/atom, so the potential's structures are approximate.", "check_against_measurements": "None of these values has been checked against measurements.", "atoms_in_the_cell": {"Ge": 17, "Se": 37, "Si": 8, "Te": 20}, "shows_crystalline_order": false, "formation_energy_ev_per_atom": -0.146, "r2scan_gap_ev": 0.215, "r2scan_gap_without_tail_states_ev": 1.343, "hse06_gap_ev": 0.345, "hse06_gap_without_tail_states_ev": 1.792, "relaxation": {"converged": true, "steps": 19, "energy_change_ev": -2.267, "largest_force_left_ev_per_angstrom": 0.047}, "structure_from_the_learned_potential": {"cubic_cell_side_angstrom": 13.953, "positions_angstrom": {"Ge": [[5.798, 8.87, 5.068], [12.531, 8.448, 3.68], [6.958, 0.91, 5.669], [11.899, 5.14, 1.005], [7.429, 0.408, 2.301], [8.696, 6.827, 0.569], [9.094, 7.5, 4.17], [3.701, 9.012, 10.682], [5.045, 1.966, 4.443], [2.391, 13.934, 5.964], [11.479, 10.777, 10.676], [0.458, 8.304, 10.16], [0.823, 3.144, 0.106], [10.793, 7.667, 9.456], [2.332, 3.211, 10.908], [13.223, 2.453, 7.162], [12.917, 13.769, 4.845]], "Se": [[10.338, 5.891, 13.172], [13.417, 9.956, 12.197], [9.664, 1.218, 2.028], [12.693, 6.479, 10.916], [2.182, 10.61, 9.564], [5.547, 9.547, 2.792], [13.626, 6.96, 0.53], [0.447, 6.893, 4.255], [7.114, 7.253, 9.742], [12.385, 2.103, 4.398], [8.775, 5.685, 2.652], [2.911, 0.966, 3.894], [9.91, 9.019, 11.308], [7.313, 7.167, 5.72], [3.256, 6.805, 1.624], [7.197, 12.993, 4.236], [5.977, 2.276, 2.248], [0.141, 13.473, 10.948], [10.724, 12.934, 4.88], [11.087, 7.27, 5.362], [1.175, 3.693, 6.139], [12.61, 3.413, 13.29], [0.208, 12.835, 3.083], [1.324, 0.86, 0.465], [3.491, 1.16, 11.314], [0.123, 3.095, 9.898], [8.864, 2.365, 5.512], [3.579, 1.106, 7.7], [0.157, 13.62, 6.896], [13.386, 10.055, 5.43], [3.562, 7.977, 5.251], [2.557, 11.898, 12.996], [12.272, 9.512, 8.67], [1.779, 9.92, 2.288], [2.434, 4.44, 12.919], [6.92, 12.652, 0.705], [2.271, 7.554, 11.764]], "Si": [[1.03, 11.421, 11.396], [1.037, 10.995, 4.165], [13.463, 5.22, 9.163], [10.296, 1.135, 4.23], [1.847, 0.023, 12.385], [3.134, 3.292, 7.202], [3.484, 8.589, 3.051], [1.068, 6.301, 2.174]], "Te": [[6.9, 13.925, 12.473], [8.888, 10.444, 7.465], [3.036, 11.446, 5.672], [5.507, 9.766, 12.413], [6.395, 6.409, 13.346], [1.12, 3.824, 2.563], [9.16, 9.938, 3.252], [6.68, 3.718, 12.807], [6.213, 10.792, 6.809], [4.688, 4.299, 5.483], [9.346, 12.984, 8.451], [7.669, 5.009, 8.651], [8.53, 3.529, 10.778], [11.599, 4.618, 7.633], [6.15, 11.856, 10.765], [3.868, 4.514, 9.289], [4.926, 7.939, 8.606], [1.103, 6.731, 7.99], [6.893, 0.26, 8.225], [9.194, 9.389, 0.579]]}}, "structure_relaxed_by_dft": {"cubic_cell_side_angstrom": 13.953, "positions_angstrom": {"Ge": [[5.6, 9.065, 5.011], [12.517, 8.43, 3.735], [7.228, 0.984, 5.508], [11.868, 4.863, 1.352], [7.597, 0.637, 2.068], [8.606, 6.647, 0.599], [9.043, 7.665, 4.174], [3.548, 9.197, 10.888], [5.309, 2.081, 4.399], [2.661, 13.889, 5.824], [11.237, 10.52, 10.831], [0.25, 8.075, 10.572], [0.798, 3.116, 0.171], [10.919, 7.412, 9.432], [2.311, 3.013, 10.735], [13.391, 2.675, 7.13], [13.085, 0.105, 4.613]], "Se": [[10.268, 5.418, 13.498], [13.211, 9.707, 12.381], [9.826, 1.352, 1.682], [12.631, 6.239, 11.14], [1.962, 10.673, 9.777], [5.425, 9.525, 2.692], [13.544, 6.677, 0.671], [0.329, 6.748, 4.386], [6.904, 7.757, 9.575], [12.469, 2.329, 3.954], [8.496, 5.832, 2.824], [3.413, 0.766, 3.754], [9.693, 8.615, 11.203], [7.262, 7.54, 5.804], [3.203, 6.792, 1.702], [7.517, 13.143, 3.981], [6.215, 2.57, 2.262], [13.656, 13.253, 11.39], [10.908, 13.162, 4.693], [10.919, 7.511, 5.554], [1.418, 3.869, 6.222], [12.497, 3.085, 13.616], [0.541, 12.957, 3.088], [1.547, 0.905, 0.505], [3.129, 0.814, 11.036], [0.051, 2.909, 9.768], [9.041, 2.528, 5.28], [3.811, 1.05, 7.567], [0.367, 0.134, 6.68], [13.24, 10.186, 5.464], [3.418, 8.105, 5.268], [2.366, 11.816, 13.224], [12.533, 9.304, 8.995], [1.579, 9.881, 2.39], [2.157, 4.385, 12.616], [6.64, 12.986, 0.619], [2.159, 7.84, 12.191]], "Si": [[0.79, 11.272, 11.684], [0.951, 11.03, 4.259], [13.442, 5.131, 9.285], [10.401, 1.311, 3.904], [1.643, 13.85, 12.488], [3.394, 3.272, 7.148], [3.35, 8.591, 3.014], [1.024, 6.186, 2.32]], "Te": [[6.624, 13.823, 12.152], [8.622, 10.181, 7.046], [2.82, 11.322, 6.042], [5.529, 9.751, 12.535], [6.354, 6.202, 13.27], [1.529, 3.74, 2.535], [9.139, 9.986, 3.082], [6.824, 3.644, 12.427], [5.988, 11.111, 6.551], [4.948, 4.382, 5.492], [9.399, 12.629, 8.248], [7.488, 5.467, 8.47], [8.747, 4.205, 10.519], [11.567, 4.787, 7.705], [7.266, 11.31, 11.124], [4.187, 4.141, 9.358], [4.559, 8.132, 8.7], [1.164, 6.753, 8.384], [7.147, 0.211, 8.024], [8.952, 9.254, 0.403]]}}, "run_times": ["a learned potential's quench at 0.5 K/ps in LAMMPS, 4 melts to a run, 4 runs (400 atoms): 3,956 to 8,664 s each on 4 vCPUs (AMD EPYC, Intel Xeon).", "a learned potential's quench of 6 small cells in LAMMPS (81 atoms): 229 s on 4 vCPUs (AMD EPYC).", "r²SCAN-D3 relaxation, 6 runs (79 to 82 atoms): 470 to 723 s each on 16 vCPUs (Intel Xeon).", "r²SCAN-D3 single point, 6 runs (79 to 82 atoms): 11 to 31 s each on 16 vCPUs (AMD EPYC, Intel Xeon).", "HSE06 single point, 6 runs (79 to 82 atoms): 32 to 91 s each on 16 vCPUs (AMD EPYC, Intel Xeon)."]}